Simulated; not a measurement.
{"property": "segregation of a dopant, solute or vacancy to a planar fault", "host": "Ru", "host_structure": "hcp", "fault": "top of the slip by 1/3[-1 2 -1 0] on (1 0 -1 0)", "guest": "Os on a site of Ru", "series": ["Guests on sites of Ru at the top of the slip by 1/3[-1 2 -1 0] on (1 0 -1 0) in hcp Ru"], "definition": "A segregation energy is that of the cell with the guest at a site, less that with it at the reference, 10.2 Å from the fault's middle. A negative one means that the fault binds the guest. The crystal has slipped by 0.40 of the vector, where its energy is highest, so a negative one lowers the barrier to slip.", "method": "r²SCAN, with plane waves and PAW, in a fixed periodic cell of 144 sites, in which the faults lie 21 Å apart and the guest 10.1 Å from its images. The learned potential PET-MAD, which knows no charge, relaxed 15 starts, with the guest or its neighbours pushed off each site. r²SCAN relaxed every atom, from each ideal site, keeping each start's symmetry, with each atomic plane's centre held sideways. The plane waves faded out smoothly about a cutoff of 540 eV, with Gaussian smearing of 0.2 eV, and energies are taken to zero width. It was relaxed on 4×4×1 k-points, and its energy is on 6×6×2. The DFT code's search for lower electronic states ran on each final structure, on the coarser mesh, and included magnetic ones. PBEsol and RPBE repeated the main sites as single points on r²SCAN's structures, at 360 and 360 eV. The structures were scaled by 0.996 for PBEsol and 1.011 for RPBE, which brings the pure host to that functional's own volume. There is no spin–orbit coupling, and no vibration or temperature. Neighbours are listed out to 3.22 Å, or to 1.22 times the nearest one's distance if that is more.", "known_errors": "These segregation energies haven't been checked against measurements. Wider or longer cells, or denser k-meshes, moved the energies of ten substitutional solutes in nonmagnetic elemental metals by 0.005 eV (5%) on average, and at most by 0.02. Larger cells weren't tried in compounds. A search with three times the starts and no symmetry changed one of 13 cases drawn at random, none of them an interstitial, by over 0.01 eV. That was Ni in TiN, by 0.06, which can leave its site in several directions. A metal's expansion is an estimate, corrected by the finer mesh's stress and a guessed stiffness, and can differ by 0.05 Å from its relaxed structure's.", "segregation_energy_on_the_site_nearest_the_fault's_middle_eV": {"r2SCAN": 0.071, "PBEsol": 0.058, "RPBE": 0.076}, "agreement": "The methods agree on the sign. They span 0.018, or 26% of their mean size.", "lowest_site_near_the_fault": {"height_ang": -1.73, "segregation_energy_eV": {"r2SCAN": -0.01, "PBEsol": -0.006, "RPBE": -0.008}}, "sites": [{"height_ang": -0.83, "segregation_energy_eV": {"r2SCAN": 0.071, "PBEsol": 0.058, "RPBE": 0.076}, "r2SCAN": {"without_the_guest": {"neighbours_ang": "1 Ru at 2.570, 4 Ru at 2.678, 2 Ru at 2.704, 2 Ru at 2.724, 2 Ru at 2.911, 2 Ru at 3.152", "bader_charge_e": 0.0}, "neighbours_ang": "1 Ru at 2.573, 4 Ru at 2.676, 2 Ru at 2.702, 2 Ru at 2.723, 2 Ru at 2.913, 2 Ru at 3.154", "move_off_the_site_ang": 0.0, "bader_charge_e": -0.14, "segregation_on_the_coarser_mesh_eV": 0.069}}, {"height_ang": -1.73, "segregation_energy_eV": {"r2SCAN": -0.01, "PBEsol": -0.006, "RPBE": -0.008}, "r2SCAN": {"without_the_guest": {"neighbours_ang": "1 Ru at 2.570, 2 Ru at 2.589, 2 Ru at 2.639, 4 Ru at 2.678, 2 Ru at 2.704", "bader_charge_e": 0.0}, "neighbours_ang": "1 Ru at 2.567, 2 Ru at 2.593, 2 Ru at 2.645, 4 Ru at 2.671, 2 Ru at 2.705", "move_off_the_site_ang": 0.0, "bader_charge_e": -0.11, "segregation_on_the_coarser_mesh_eV": -0.006}}, {"height_ang": -3.2, "segregation_energy_eV": {"r2SCAN": 0.003}, "r2SCAN": {"without_the_guest": {"neighbours_ang": "2 Ru at 2.589, 4 Ru at 2.647, 2 Ru at 2.704, 4 Ru at 2.725", "bader_charge_e": 0.01}, "neighbours_ang": "2 Ru at 2.593, 4 Ru at 2.648, 2 Ru at 2.704, 2 Ru at 2.720, 2 Ru at 2.732", "move_off_the_site_ang": 0.01, "bader_charge_e": -0.1, "segregation_on_the_coarser_mesh_eV": -0.002}}, {"height_ang": -8.68, "segregation_energy_eV": {"r2SCAN": -0.012}, "r2SCAN": {"without_the_guest": {"neighbours_ang": "6 Ru at 2.642, 2 Ru at 2.696, 4 Ru at 2.704", "bader_charge_e": 0.0}, "neighbours_ang": "6 Ru at 2.643, 2 Ru at 2.699, 4 Ru at 2.704", "move_off_the_site_ang": 0.0, "bader_charge_e": -0.11, "segregation_on_the_coarser_mesh_eV": -0.016}}, {"height_ang": 10.25, "role": "the reference", "stands_at_eV": 0.0, "r2SCAN": {"without_the_guest": {"neighbours_ang": "6 Ru at 2.642, 6 Ru at 2.705", "bader_charge_e": 0.0}, "neighbours_ang": "4 Ru at 2.640, 2 Ru at 2.645, 4 Ru at 2.704, 2 Ru at 2.709", "move_off_the_site_ang": 0.0, "bader_charge_e": -0.12}}], "relaxation_volume_at_the_reference_from_the_cell's_pressure_r2SCAN_ang3": 0.5, "clean_fault_r2SCAN": {"energy_mJ_per_m2": 1213, "expansion_along_the_normal_ang": 0.19, "volume_for_each_site_ang3": 13.62}, "perfect_crystal_r2SCAN": {"space_group": "P6_3/mmc (194)", "unstrained_cell_to_which_the_indices_refer": {"a_ang": 2.704, "b_ang": 2.704, "c_ang": 4.263, "alpha": 90.0, "beta": 90.0, "gamma": 120.0}, "bulk_modulus_at_fixed_shape_and_sites_GPa": 338}, "structures_r2SCAN": {"about": "The atoms are those nearest the guest, in Å from it, with z along the fault's normal.", "cell_ang": [[5.409, -8.525, 0.0], [5.409, 8.525, 0.0], [0.27, 0.0, 21.272]], "at_a_height_of_-0.83_ang": ["Os 0.000 0.000 0.000", "Ru 0.270 0.000 2.559", "Ru -1.352 2.130 -0.892", "Ru -1.352 -2.130 -0.892", "Ru 1.352 2.131 -0.891", "Ru 1.352 -2.131 -0.891", "Ru 2.701 0.000 0.002", "Ru -2.702 0.000 0.003", "Ru 1.349 0.000 -2.363", "Ru -1.349 0.000 -2.366", "Ru -1.081 2.129 1.668", "Ru -1.081 -2.129 1.668", "Ru 1.623 2.130 1.667", "Ru 1.623 -2.130 1.667", "Ru -2.436 0.000 2.562", "Ru 0.000 2.134 -3.162", "Ru 0.000 -2.134 -3.162", "Ru 2.977 0.000 2.560", "Ru -0.001 4.263 -0.001", "Ru -0.001 -4.263 -0.001", "Ru 0.270 2.131 4.031", "Ru 0.270 -2.131 4.031", "Ru -3.787 -2.132 1.668", "Ru -3.787 2.132 1.668", "Ru -4.055 -2.130 -0.889", "Ru -4.055 2.130 -0.889", "Ru 2.704 2.131 -3.160", "Ru -2.704 -2.131 -3.160", "Ru -2.704 2.131 -3.160", "Ru 2.704 -2.131 -3.160"], "at_the_reference": ["Os 0.000 0.000 0.000", "Ru -1.354 -2.130 0.776", "Ru -1.354 2.130 0.776", "Ru 1.354 -2.130 0.776", "Ru 1.354 2.130 0.776", "Ru 0.000 -2.130 -1.568", "Ru 0.000 2.130 -1.568", "Ru 1.350 0.000 2.343", "Ru -1.350 0.000 2.343", "Ru 2.705 0.000 -0.003", "Ru -2.705 0.000 -0.003", "Ru -1.354 0.000 -2.346", "Ru 1.354 0.000 -2.346", "Ru 0.000 -2.134 3.126", "Ru 0.000 2.134 3.126", "Ru 2.707 -2.133 -1.568", "Ru 2.707 2.133 -1.568", "Ru -2.706 -2.133 -1.568", "Ru -2.706 2.133 -1.568", "Ru 0.000 4.262 0.000", "Ru 0.000 -4.262 0.000", "Ru -1.352 -2.131 -3.901", "Ru -1.352 2.131 -3.901", "Ru 1.353 -2.131 -3.901", "Ru 1.353 2.131 -3.901", "Ru 4.056 -2.131 0.775", "Ru 4.056 2.131 0.775", "Ru 2.704 -2.131 3.123", "Ru 2.704 2.131 3.123", "Ru -2.704 -2.131 3.123"]}, "run_times": ["r²SCAN relaxation of the perfect crystal, in the DFT code (2 atoms): 19 s on 8 vCPUs (AMD EPYC).", "r²SCAN single points of the perfect crystal, in the DFT code (18 atoms): 277 s on 8 vCPUs (AMD EPYC).", "r²SCAN relaxations and single points along a slip, in the DFT code (18 atoms): 1,127 s on 16 vCPUs (AMD EPYC).", "a search of a guest's sites and forms on the learned potential PET-MAD (144 atoms): 66 s on 16 vCPUs (AMD EPYC).", "r²SCAN runs of the wide cell without a guest, in the DFT code, 2 runs (144 atoms): 229 to 1,258 s each on 16 vCPUs (AMD EPYC).", "r²SCAN relaxation and single point of a guest at one site, in the DFT code, 5 runs (144 atoms): 3,883 to 6,704 s each on 16 vCPUs (Intel Xeon).", "PBEsol search for the perfect crystal's volume, in the DFT code (2 atoms): 7 s on 8 vCPUs (AMD EPYC).", "PBEsol single points on r²SCAN's structures, in the DFT code, 3 runs (144 atoms): 796 to 1,179 s each on 16 vCPUs (Intel Xeon).", "RPBE search for the perfect crystal's volume, in the DFT code (2 atoms): 9 s on 8 vCPUs (AMD EPYC).", "RPBE single points on r²SCAN's structures, in the DFT code, 3 runs (144 atoms): 830 to 1,017 s each on 16 vCPUs (AMD EPYC, Intel Xeon)."]}